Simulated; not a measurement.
{"series": "Single impacts of Ar on α-cristobalite SiO₂(101) with 4.9 F per nm², along the normal, aimed at a point 0.1 Å from the highest Si atom", "what_changes": "the impact's energy", "about": "These values are gathered from the members' own records, and the series may have further members that aren't given here. A pair of members is compared in the methods that have both. The methods disagree on it if two put it in opposite orders, each by more than any stated margin, and it's otherwise too close to tell if one is within that margin. Signs are counted likewise. A percentage is null where the mean size is within the margin. Agreement between methods doesn't show that they're right.", "quantities": [{"quantity": "the share of its energy that the projectile takes away, in %", "methods_and_checks": ["Each value is from one trajectory of a neutral atom into a slab at rest, by Born–Oppenheimer dynamics in VASP in the functional that is named. It hasn't been checked against measurements. The periodic cells are small, which can change what leaves and the damage. Such cells were tested against much larger ones with Ar, on a learned potential. Where either cell lost an atom off its top, both lost as many in about 70%. The counts of broken bonds differed by 28% of their mean. Bonds are judged by distance."], "members": [{"member": "25 eV", "note": "In r²SCAN: The Ar is reflected, and keeps 1.83 eV (7.3% of its energy). Nothing else leaves within 276 fs. Once relaxed, atoms of the slab that have moved by over 1 Å: 1 Si and 1 F (the deepest began 0.1 Å beneath the host's top). The furthest move is 6.13 Å. Bonds between its remaining atoms that are broken: 1 Si–F. New ones: 1 Si–F and 1 Si–O (1.70 to 1.83 Å).", "r²SCAN": 7.3, "PBEsol": 7.5, "RPBE": 8.6}, {"member": "50 eV", "note": "In r²SCAN: The Ar is reflected, and keeps 3.87 eV (7.7% of its energy). Nothing else leaves within 227 fs. Once relaxed, atoms of the slab that have moved by over 1 Å: 1 Si, 1 O and 1 F (the deepest began 2.5 Å beneath the host's top). The furthest move is 7.53 Å. Bonds between its remaining atoms that are broken: 1 Si–F. New ones: 1 Si–O and 1 Si–F (1.67 to 1.86 Å).", "r²SCAN": 7.7}]}, {"quantity": "the projectile's greatest depth beneath the host's highest atom, in Å", "methods_and_checks": ["Each value is from one trajectory of a neutral atom into a slab at rest, by Born–Oppenheimer dynamics in VASP in the functional that is named. It hasn't been checked against measurements."], "members": [{"member": "25 eV", "r²SCAN": -1.26, "PBEsol": -1.27, "RPBE": -1.27}, {"member": "50 eV", "r²SCAN": -0.92}]}, {"quantity": "the greatest kinetic energy of any of the slab's atoms, in eV", "methods_and_checks": ["Each value is from one trajectory of a neutral atom into a slab at rest, by Born–Oppenheimer dynamics in VASP in the functional that is named. It hasn't been checked against measurements."], "members": [{"member": "25 eV", "r²SCAN": 11.95, "PBEsol": 12.33, "RPBE": 11.97}, {"member": "50 eV", "r²SCAN": 23.04}]}, {"quantity": "the potential energy at the step with the greatest force on the projectile, in eV", "methods_and_checks": ["Single points in VASP on structures from one r²SCAN trajectory for each member, counted from the slab at rest and the projectile far away. All the methods share those structures, and what an impact leaves is partly chance, so their agreement doesn't make a jump between members a trend. No such energy has been checked against a measurement."], "members": [{"member": "25 eV", "r²SCAN": 7.91, "r²SCAN+rVV10": 7.82, "PBEsol": 7.54, "RPBE": 8.24}, {"member": "50 eV", "r²SCAN": 14.28, "r²SCAN+rVV10": 14.18, "PBEsol": 13.65, "RPBE": 14.57}], "agreement": {"margin": 0.2, "all methods": {"on_each_member's_sign": {"agree": 2, "disagree": 0}, "on_each_pair's_order": {"agree": 1, "disagree": 0}}, "r²SCAN+rVV10 against r²SCAN": {"on_each_member's_sign": {"agree": 2, "disagree": 0}, "on_each_pair's_order": {"agree": 1, "disagree": 0}, "mean_difference": -0.095, "mean_absolute_difference_as_percent_of_the_mean_size": 0.9, "mean_absolute_difference_in_changes_between_members_as_percent_of_their_mean_size": 0.2}, "PBEsol against r²SCAN": {"on_each_member's_sign": {"agree": 2, "disagree": 0}, "on_each_pair's_order": {"agree": 1, "disagree": 0}, "mean_difference": -0.5, "mean_absolute_difference_as_percent_of_the_mean_size": 4.5, "mean_absolute_difference_in_changes_between_members_as_percent_of_their_mean_size": 4.1}, "RPBE against r²SCAN": {"on_each_member's_sign": {"agree": 2, "disagree": 0}, "on_each_pair's_order": {"agree": 1, "disagree": 0}, "mean_difference": 0.31, "mean_absolute_difference_as_percent_of_the_mean_size": 2.8, "mean_absolute_difference_in_changes_between_members_as_percent_of_their_mean_size": 0.6}}}, {"quantity": "the lasting energy of the relaxed slab and of all that left it, in eV", "methods_and_checks": ["Single points in VASP on structures from one r²SCAN trajectory for each member, counted from the slab at rest and the projectile far away. All the methods share those structures, and what an impact leaves is partly chance, so their agreement doesn't make a jump between members a trend. No such energy has been checked against a measurement. The periodic cells are small, which can change what leaves and the damage. Such cells were tested against much larger ones with Ar, on a learned potential. Where either cell lost an atom off its top, both lost as many in about 70%. The counts of broken bonds differed by 28% of their mean. Bonds are judged by distance."], "members": [{"member": "25 eV", "r²SCAN": 4.04, "r²SCAN+rVV10": 3.91, "PBEsol": 3.67, "RPBE": 4.24}, {"member": "50 eV", "r²SCAN": 4.36, "r²SCAN+rVV10": 4.31, "PBEsol": 3.82, "RPBE": 4.1}], "agreement": {"margin": 0.3, "all methods": {"on_each_member's_sign": {"agree": 2, "disagree": 0}, "on_each_pair's_order": {"agree": 0, "disagree": 0, "too_close_to_tell": 1}}, "r²SCAN+rVV10 against r²SCAN": {"on_each_member's_sign": {"agree": 2, "disagree": 0}, "on_each_pair's_order": {"agree": 1, "disagree": 0}, "mean_difference": -0.09, "mean_absolute_difference_as_percent_of_the_mean_size": 2.1, "mean_absolute_difference_in_changes_between_members_as_percent_of_their_mean_size": 25.0}, "PBEsol against r²SCAN": {"on_each_member's_sign": {"agree": 2, "disagree": 0}, "on_each_pair's_order": {"agree": 0, "disagree": 0, "too_close_to_tell": 1}, "mean_difference": -0.455, "mean_absolute_difference_as_percent_of_the_mean_size": 10.8, "mean_absolute_difference_in_changes_between_members_as_percent_of_their_mean_size": 53.1}, "RPBE against r²SCAN": {"on_each_member's_sign": {"agree": 2, "disagree": 0}, "on_each_pair's_order": {"agree": 0, "disagree": 0, "too_close_to_tell": 1}, "mean_difference": -0.03, "mean_absolute_difference_as_percent_of_the_mean_size": 5.5, "mean_absolute_difference_in_changes_between_members_as_percent_of_their_mean_size": 143.8}}}]}